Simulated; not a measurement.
{"formula": "SrGa2(P2O7)2", "space_group": "P-1", "property": "orbital make-up of the electronic states", "method": {"name": "r²SCAN, with Löwdin's projections of the states", "program": "our DFT code", "known_error": "In our tests on 61 crystals, our DFT code and VASP agreed within 0.05 eV on a centre and 1 point on a share nine times in ten, but another choice of orbitals often changes a share by 10 to 60% of itself, and typically moves a centre by 0.1 eV, or by 0.3 for an early metal's d and 0.7 for a metal's p."}, "notes": ["Our DFT code projects the states on free atoms' orbitals, made orthogonal by Löwdin's method, and our own script averages over energy, so counts and shares are approximate.", "A shell's centre is the mean energy of the middle 80% of its filled states, over all its element's atoms, and its marks are the means around their 10% and 90% points. Its count includes its share of the bonds, so a formally empty shell has one too.", "What a shell has below the lowest energy that is counted, as in the 2s bands of N, O and F, is left out, so its count can be short.", "Energies are from the valence-band top, and states are counted down to −12 eV, or −17 for Ga 4s. A shell may have gaps between its marks, so its centre is a mean and needn't be a level. Weight in a distant band can pull a mark far out, and the centre too.", "The shares of the highest filled and the lowest empty state are means over any states that are degenerate with them. Those within 0.3 eV can differ, since a flatter band nearby can outweigh that state.", "The empty d shell of Sr is projected on for the shares, and not for the counts.", "The d shell of Sr is wide enough to take in part of the neighbours' states, so its weight in the filled states can be too high.", "The remaining notes are on the crystal's structure and ground state.", "The gap in r²SCAN is typically 20 to 30% too narrow, by our tests."], "caution": "Some of these results are doubtful; see the notes after them.", "values": {"filled_shells": {"Ga 4s": {"electrons_per_atom": 0.5, "centre_eV": -7.44, "lower_mark_eV": -9.2, "upper_mark_eV": -3.9}, "Ga 4p": {"electrons_per_atom": 0.8, "centre_eV": -5.25, "lower_mark_eV": -7.4, "upper_mark_eV": -2.3}, "P 3p": {"electrons_per_atom": 1.1, "centre_eV": -5.27, "lower_mark_eV": -8.8, "upper_mark_eV": -2.3}, "O 2p": {"electrons_per_atom": 5.0, "centre_eV": -2.78, "lower_mark_eV": -6.8, "upper_mark_eV": -0.5}}, "shares_within_0.3_eV_of_the_valence_band_top_percent": {"O 2p": 98, "the rest": 1}, "shares_within_0.3_eV_of_the_conduction_band_bottom_percent": {"Ga 4s": 24, "Sr 4d": 11, "O 2p": 6, "P 3p": 2, "Ga 4p": 1, "the rest": 57}, "shares_of_the_highest_filled_state_percent": {"O 2p": 98, "the rest": 2}, "shares_of_the_lowest_empty_state_percent": {"Ga 4s": 24, "Sr 4d": 9, "O 2p": 4, "P 3p": 1, "the rest": 61}}, "structure": {"cell": {"a": 4.741, "b": 7.08, "c": 7.732, "alpha": 90.03, "beta": 87.32, "gamma": 73.15}, "sites": [["Sr", "1a", 0, 0, 0], ["Ga", "1b", 0, 0, 0.5], ["Ga", "1e", 0.5, 0.5, 0], ["P", "2i", 0.0362, 0.3766, 0.2434], ["P", "2i", 0.384, 0.2342, 0.6961], ["O", "2i", 0.0961, 0.1836, 0.3372], ["O", "2i", 0.117, 0.6453, 0.9235], ["O", "2i", 0.1777, 0.103, 0.7008], ["O", "2i", 0.1912, 0.4525, 0.6455], ["O", "2i", 0.317, 0.4319, 0.2072], ["O", "2i", 0.3748, 0.8154, 0.4429], ["O", "2i", 0.4896, 0.2433, 0.8809]], "relaxed_in": "r²SCAN", "starting_structure": "a guess, made by putting other elements into another crystal's structure, and relaxing or resizing it with learned potentials"}, "ground_state": {"method": "r²SCAN", "program": "our DFT code", "energy_above_hull_meV_per_atom": 0, "magnetic_order": "none"}, "notes_on_the_results": {"notes": ["The rest of the states lies in shells that aren't named, such as most elements' outer s, or in no orbital, as between the atoms. At the conduction-band bottom it is so large that the named shells are a poor description. Most metals' empty p shells aren't projected on, so their neighbours' counts and shares take in part of that weight."]}, "run_times": {"this_property": ["Our DFT code, r²SCAN single point with density of states, 2 runs (21 atoms, 96 k-points, 672-point k-mesh for the density of states): 44 to 47 s each on 16 vCPUs (AMD EPYC).", "Of these, the runs added for the analysis of the shells (methods run: r²SCAN) used 12 vCPU-minutes.", "Of these, the runs added for the analysis of the band edges (methods run: r²SCAN) used 13 vCPU-minutes.", "A calculation may also rest on runs that weren't added for it."]}}